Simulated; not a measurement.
{"reaction": "Ta(CH3)3Cl2 + CH3 → Ta(CH2)(CH3)2Cl2 + CH4", "what": "Abstraction in the gas: CH3 takes H from C.", "about": "One reaction of two uncharged molecules in the gas. The first is a precursor for atomic layer or chemical vapour deposition, a fragment of one or the product of its earlier exchanges, and the other a co-reactant, etchant, by-product or radical that it may meet. Such reactions run where doses overlap, and are only analogues of those on a surface. The reaction was listed by rule, so the same pair may react faster in another way, and its molecules may never have been made. Each is taken as a monomer, though some, such as BH3 and many of Al's, dimerise. Formulas show which atoms are joined, and no multiple bonds.", "method": {"program": "PySCF 2.15.1, in Gaussian basis sets with density fitting. Elements beyond Kr have scalar-relativistic core potentials, and lighter ones no relativity.", "search": "The learned potential OrbMol-v2 searched each molecule's shapes, conformers and spins. It sought the path from random guesses with the bonds half made, and by drawing the free molecules together, and followed each saddle down on both sides. Isomers of one complex are taken to interconvert freely.", "structures": "The lowest few forms of each molecule and the lowest path's saddles were relaxed in ωB97X-D3(BJ), in def2-TZVP with def2-SVP on C and H. So were that path's intermediates, and the reactants' complex and the deepest one where the potential binds them by over 34 kJ/mol, in one whole spin. That functional also gave the harmonic vibrations (by finite differences), the dipoles, the Mayer bond orders and the Hirshfeld charges, whose free atoms are spherical, spin-restricted Hartree–Fock ones.", "energies": "Single points on those structures in def2-TZVPD, with no counterpoise correction. ωB97M-V is the main method, and each molecule has the spin that is lowest in it. Open shells are unrestricted, and so is a singlet saddle, pair's complex or molecule with a partly filled d shell, where ωB97X-D3(BJ) finds that lower. Those states were tested for stability only in that functional, from which the others start. The d⁰ molecules of Cr, Ru and Os were tested too, unless a doubt says otherwise, but are taken as open shells only where all four functionals prefer that by 8 kJ/mol or more, since exact exchange favours it. Other singlet molecules are restricted and untested. r²SCAN has no exact exchange, and usually puts barriers too low. Spin–orbit coupling is left out, but for the levels of free O, OH and halogen atoms, which are from separate first-order PBE0 runs in our DFT code.", "CCSD(T)": "On restricted Hartree–Fock orbitals with a frozen core, in def2-TZVPP, plus MP2's change on going to def2-QZVPP. It isn't extrapolated to a complete basis. Transition metals' outer s and p shells, and the d shells of Ga to Br and In to I, are correlated in these valence bases with no counterpoise correction, which overbinds their saddles and complexes (by up to 26 kJ/mol, or 39%, in a few tests in MP2).", "thermal_terms": "Ideal gases at 1 bar, of rigid rotors with unscaled harmonic vibrations, each in one conformer. The entropy of modes under about 100 cm⁻¹ is damped by Grimme's formula. All the methods share these terms.", "rates": "Transition-state theory from the free reactants over each saddle, with Eckart's tunnelling. That is in series with their meeting, as hard spheres 5 Å across, and with the products' parting, by detailed balance with such a meeting (or for a single product, with its falling apart at kT/h). They're forward rates, in the limit of high pressure, with any complex in a steady state. An error of 10 kJ/mol changes one eightfold at 300 °C. The shared entropies' error can be tenfold too, and isn't in the spread."}, "known_errors": ["Against measurements on small molecules, ωB97M-V missed three of our five marks. Its reaction enthalpies are off by 7 kJ/mol on average (8%) in 27 cases with no transition metal, which passed, and by 20 (24%) in 14 with one, which missed. Its 16 rates of abstraction are off threefold on average, which passed. Its 12 other rates are off twentyfold, and their changes between like cases by 106%, which missed. The worst are its only two of transition metals: Ti(NMe2)4 with NH3 is ten million times too slow, for no known reason, and Fe(CO)4 with H2, which changes spin, 20,000 times too fast. Its 20 activation energies are off by 7 kJ/mol (42%), which missed. In that order CCSD(T), which lacks that Ti case, is off by 6%, 16%, elevenfold, eightfold and 21%. Four more cases have no calculated rate. Nearly all the rates are of silanes and germanes, and none is of Mo, W, Ru, Rh or Ir, nor of an exchange between centres, a silylation, an addition to an oxo or a transfer of O.", "In 47 random cases with a rate, most of them small, a separate search from other random starts gave one over ten times higher in 1 (2%), by 300,000 times, and over ten times lower in 2.", "DFT refines only the potential's lowest saddle for a stage, unless that fails. "], "molecules": {"Ta(CH3)3Cl2": {"spin": "singlet", "reacting_bonds": ["C–H 1.10 Å, order 0.93"], "charges_e": ["Ta +0.68", "C -0.27"], "dipole_D": 0.05, "symmetry_number": 6}, "CH3": {"spin": "doublet", "dipole_D": 0.0, "symmetry_number": 6}, "Ta(CH2)(CH3)2Cl2": {"search": "This form is from a further search, which made its ligands change places. It's 20 kJ/mol under the first search's in ωB97M-V, from which the path was sought.", "spin": "doublet", "charges_e": ["Ta +0.65"], "dipole_D": 0.53, "symmetry_number": 2}, "CH4": {"spin": "singlet", "reacting_bonds": ["C–H 1.10 Å, order 1.00"], "dipole_D": 0.0, "symmetry_number": 12}}, "reaction_enthalpy_at_298_K_kJ_mol": {"ωB97M-V": -31.9, "PW6B95-D3(BJ)": -38.0, "PBE0-D3(BJ)": -33.8, "r²SCAN-D4": -32.7, "CCSD(T)": -28.7, "range": "9.3 kJ/mol, 28% of their mean size", "signs": "agree"}, "of_which_zero_point_kJ_mol": 5.2, "reaction_entropy_at_298_K_J_mol_K": 7.6, "ωB97M-V_reaction_free_energy_at_1_bar_kJ_mol": {"100 °C": -34.7, "200 °C": -35.4, "300 °C": -35.9, "400 °C": -36.5}, "paths": [{"whole_spin": "doublet", "tries": 208, "path": "The lowest found. A lower one may exist.", "stages": [{"saddle_between": "the reactants' complex and the products' complex, by descents on the potential, whose saddle is like this one", "imaginary_mode_cm-1": "1686i", "enthalpy_over_the_free_reactants_at_298_K_kJ_mol": {"ωB97M-V": 38.7, "PW6B95-D3(BJ)": 27.6, "PBE0-D3(BJ)": 23.6, "r²SCAN-D4": 24.1, "range": "15.1 kJ/mol, 53% of their mean size", "signs": "agree"}, "of_which_zero_point_kJ_mol": -1.3, "entropy_at_298_K_J_mol_K": -120.2, "parting": ["C–H 1.30 Å, order 0.56"], "forming": ["C–H 1.41 Å, order 0.48"], "charge_on_the_first_reactants_atoms_e": -0.02, "spin_on_them": 0.46, "structure_Å": "Ta 0.00 0.00 0.00; C 2.04 0.64 -0.16; H 2.06 1.73 -0.01; H 2.42 0.44 -1.18; H 2.71 0.16 0.57; C -1.43 1.22 1.04; H -2.00 1.89 0.38; H -2.13 0.56 1.58; H -0.90 1.82 1.80; C -0.66 -1.85 -0.78; H -1.05 -1.86 -1.81; H -0.02 -2.72 -0.58; H -1.71 -2.10 -0.05; Cl -0.46 1.10 -1.99; Cl 0.47 -1.05 2.03; C -2.84 -2.48 0.70; H -2.46 -2.46 1.73; H -3.09 -3.48 0.33; H -3.58 -1.71 0.47"}], "lowest_complexes_found": [{"what": "the reactants' complex", "enthalpy_over_the_free_reactants_at_298_K_kJ_mol": {"ωB97M-V": -2.2, "PW6B95-D3(BJ)": -3.4, "PBE0-D3(BJ)": -0.3, "r²SCAN-D4": 0.3, "range": "3.7 kJ/mol, of values near zero", "signs": "too near zero to tell"}, "entropy_at_298_K_J_mol_K": -124.2, "parting": ["C–H 1.10 Å, order 0.95"], "forming": ["C–H 2.91 Å, order 0.00"], "other_bonds_between_the_two": ["Ta–C 3.05 Å, order 0.24"], "charge_on_the_first_reactants_atoms_e": -0.1, "spin_on_them": 0.14}]}], "rates": {"°C": [100, 200, 300, 400], "log10_rate_constant_cm3_per_molecule_and_s": {"ωB97M-V": [-17.3, -16.4, -15.7, -15.2], "PW6B95-D3(BJ)": [-15.8, -15.2, -14.7, -14.3], "PBE0-D3(BJ)": [-15.3, -14.7, -14.3, -14.0], "r²SCAN-D4": [-15.3, -14.8, -14.4, -14.0], "range": [2.0, 1.7, 1.4, 1.2]}, "ωB97M-V_log10_chance_per_collision": [-8.0, -7.2, -6.6, -6.1], "ωB97M-V_limited_at_300_°C_by": "a saddle", "ωB97M-V_tunnelling_factor_at_the_highest_saddle": [8.0, 3.4, 2.3, 1.8]}, "run_times": ["search over shapes, conformers and spins, with the learned potential OrbMol-v2, 4 runs (4 to 15 atoms): 9 to 43 s each on 4 vCPUs (AMD EPYC, Intel Xeon).", "ωB97X-D3(BJ) relaxations and vibrations, and single points in four functionals, in PySCF, 2 runs (14 to 15 atoms): 556 to 1,160 s each on 8 vCPUs (AMD EPYC, Intel Xeon).", "ωB97X-D3(BJ) relaxations and vibrations, and single points in four functionals, in PySCF, 2 runs (4 to 5 atoms): 15 to 17 s each on 4 vCPUs (AMD EPYC).", "search for a reaction's path, with the learned potential OrbMol-v2, 2 runs (19 atoms): 289 to 384 s each on 16 vCPUs (AMD EPYC, Intel Xeon).", "ωB97X-D3(BJ) saddle search and vibrations, and single points in four functionals, in PySCF (19 atoms): 1,690 s on 8 vCPUs (AMD EPYC).", "ωB97X-D3(BJ) relaxation of a complex, its vibrations, and single points in four functionals, in PySCF (19 atoms): 4,331 s on 8 vCPUs (Intel Xeon).", "CCSD(T) in a triple-zeta basis, and MP2 in that and a quadruple-zeta one, in PySCF (15 atoms): 2,307 s on 16 vCPUs (AMD EPYC).", "CCSD(T) in a triple-zeta basis, and MP2 in that and a quadruple-zeta one, in PySCF, 2 runs (4 to 5 atoms): 7 to 11 s each on 4 vCPUs (AMD EPYC).", "search for forms with the ligands in other places, with the learned potential OrbMol-v2 (14 atoms): 40 s on 4 vCPUs (AMD EPYC).", "ωB97X-D3(BJ) relaxations and vibrations, and single points in four functionals, in PySCF (14 atoms): 742 s on 16 vCPUs (AMD EPYC).", "CCSD(T) in a triple-zeta basis, and MP2 in that and a quadruple-zeta one, in PySCF (14 atoms): 9,853 s on 32 vCPUs (Intel Xeon)."]}